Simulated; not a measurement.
{"formula": "Y3Rh", "space_group": "Pnma", "property": "a calculation that gave no result", "of": {"calculation": "magnetocrystalline anisotropy", "settings": {"functional": "r2SCAN", "self-consistent": false}}, "method": {"name": "magnetocrystalline anisotropy, for the crystal as relaxed in r²SCAN", "program": "dft"}, "caution": "The crystal's structure or ground state is in some doubt; see the notes after the results.", "structure": {"cell": {"a": 7.149, "b": 9.6, "c": 6.356}, "sites": [["Y", "4c", 0.0391, 0.25, 0.1406], ["Y", "8d", 0.1725, 0.0652, 0.675], ["Rh", "4c", 0.3808, 0.25, 0.944]], "relaxed_in": "r²SCAN", "starting_structure": "a guess, made by putting other elements into another crystal's structure, and relaxing or resizing it with learned potentials"}, "ground_state": {"method": "r²SCAN", "program": "dft", "energy_above_hull_meV_per_atom": 0, "magnetic_order": "ferromagnetic"}, "notes_on_the_results": {"notes": ["The anisotropy is not settled, since the spins' response to spin–orbit coupling could not be solved.", "The remaining notes are on the crystal's structure and ground state.", "The crystal's relaxation began in space group P2_12_12_1 with 16 atoms in the primitive cell, and ended within 0.03 Å of the higher symmetry of space group Pnma.", "DFT often gives a metal weak moments that the real one lacks, so this one's may not be real."]}, "run_times": {"this_calculation": ["r²SCAN single point with force-theorem magnetic anisotropy, stopped by an error (16 atoms, 96 k-points, spin-polarised): 3.3 min on 16 vCPUs (Intel Xeon)."]}}